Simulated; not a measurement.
{"material": "Cmc2₁ Rb₂S₃(010) on Pca2₁ HfO₂(110)", "family": "junctions of semiconductors and insulators", "design": {"substrate": "HfO2 Pca2_1", "film": "Rb2S3", "fit": 1}, "method": "One abrupt interface between two stoichiometric slabs in vacuum, at 0 K, with the film strained to the substrate. Indices are on the axes of each space group's standard setting. Each crystal was relaxed beforehand in r²SCAN+rVV10 in VASP. The learned potential PET-MAD ranked its faces and endings, and with D3 chose the arrangement, and but for magnetic metals and some other magnets set the film's thinning and inner displacements and each slab's far face, which DFT holds as they are. r²SCAN+rVV10 in our DFT code (PAW, 480 eV, dipole correction) relaxed up to 6 Å on each side of the interface, and the same atoms of each slab alone, for up to three pairs of endings. The values are those of the pair with the highest work of separation less the cost of its two cuts, which is the potential's less what the bare slabs gain in DFT. Band edges are those of the unstrained bulk crystals in HSE06, plus any spin–orbit shift from r²SCAN in VASP, lined up by the atoms' potentials in each slab's middle, and followed to the interface along any field there.", "check_against_measurements": {"summary": "The valence offsets were compared with published measurements on 103 pairs, whatever face was measured, and the conduction offsets on 40, many of them derived from measured gaps. They were 0.91 and 0.93 eV off (root mean square). Half of the valence offsets were within 0.38 eV, but 19 missed by over 1 eV, and the worst by 3.9 eV. Sorted afterwards, those with a face that is said to be made neutral by a partly filled plane, or with a warning of a field, did no better than predicting no change, and those with a gap of over 6 eV were about 1.2 eV off. The work and the dipole are unchecked. About a fifth of the library was added after this comparison: most of its magnets, ordered alloys and semimetals, every crystal of over 24 atoms, and those with Pr, Nd or a noble gas.", "properties": {"valence offset": {"bar": "missed, with a mean error in a change of 0.92 eV, against a bar of 0.35 and 1.76 for predicting no change", "least_change_taken_as_resolved": "0.95 eV"}, "conduction offset": {"bar": "missed, with a mean error in a change of 0.70 eV, against a bar of 0.35 and 1.42 for predicting no change", "least_change_taken_as_resolved": "0.95 eV"}}}, "warnings": ["Nothing tests how far the two crystals would react in time, or whether this interface could be grown. Other faces, endings or oxygen contents can give very different values."], "caution": "Some of these results are doubtful; see the notes after them.", "substrate": {"formula": "HfO2", "space_group": "Pca2_1", "lattice_lengths_A": [5.223, 5.015, 5.037], "face": "(110)", "cells_in_the_ending": 1, "outer_planes_before_relaxing": "HfO₃, Hf at 0.4 Å, O at 0.9 Å, O at 1.3 Å", "on_the_relaxed_bare_face": "each element's outermost atom lies at a depth of 0.0 Å for O and 0.4 Å for Hf", "hse06_gap_eV": 6.04, "r2scan_rvv10_gap_without_spin_orbit_coupling_eV": 4.95, "spin_orbit_coupling_included": true, "bare_ionisation_energy_eV": 7.11, "bare_electron_affinity_eV": 1.07}, "film": {"formula": "Rb2S3", "space_group": "Cmc2_1", "lattice_lengths_A": [7.463, 10.368, 7.638], "face": "(010)", "cells_in_the_ending": 1, "outer_planes_before_relaxing": "Rb, Rb at 0.3 Å, S₂ at 0.9 Å, S at 1.4 Å", "on_the_relaxed_bare_face": "each element's outermost atom lies at a depth of 0.0 Å for Rb and 0.7 Å for S", "note": "The lattice lengths are the unstrained crystal's, and the bare levels the strained film's.", "hse06_gap_eV": 2.4, "r2scan_rvv10_gap_without_spin_orbit_coupling_eV": 1.59, "spin_orbit_coupling_included": true, "bare_ionisation_energy_eV": 3.4, "bare_electron_affinity_eV": 1.01}, "fit": "2 cells of Rb₂S₃(010) on 3 of HfO₂(110), with [100] along [1-10], in 109.4 Å² and 260 atoms; the film is strained by −1.1% and −3.0% in the plane and +2.2% along its normal", "values": {"valence_offset_eV": 1.68, "conduction_offset_eV": -1.97, "work_of_separation_J_per_m2": 0.87, "shortest_distance_across_A": 2.57, "interface_dipole_eV": -2.03, "alignment": "straddling (type I), with the lower conduction edge in Rb₂S₃ and the higher valence edge in Rb₂S₃"}, "standard_errors": {}, "definitions": {"valence_offset_eV": "The film's valence edge less the substrate's.", "conduction_offset_eV": "The film's conduction edge less the substrate's.", "work_of_separation_J_per_m2": "The energy to part the interface into two relaxed slabs, with the film still strained.", "shortest_distance_across_A": "The shortest distance between an atom of the substrate and one of the film.", "interface_dipole_eV": "How far joining raises the film's levels against the substrate's, from where a common vacuum level puts them."}, "search": ["the learned potential PET-MAD, with D3's dispersion, relaxed 128 placings of 4 pairs of endings, and has a work of separation of 0.93 J/m² for this one", "HfO₂ ends, before relaxing and in one cell of its face, in HfO₃, Hf at 0.4 Å, O at 0.9 Å, O at 1.3 Å", "Rb₂S₃ ends, before relaxing and in one cell of its face, in Rb, Rb at 0.3 Å, S₂ at 0.9 Å, S at 1.4 Å"], "other_endings": ["in the same DFT with Rb₂S₃ ending in S, S₂ at 0.5 Å, Rb at 1.0 Å, Rb at 1.4 Å, which ranks 0.07 J/m² behind: valence offset +1.52 eV, conduction offset −2.13 eV, dipole −0.38 eV and work of separation 0.83 J/m², with a bare ionisation energy of 5.21 eV for Rb₂S₃ and Rb–O nearest across (its joined cell's furthest atom, of Rb, moved 1.39 Å; less sure, for a rearranged joined cell)", "in the same DFT with HfO₂ ending in O, Hf₂O at 0.6 Å, O₂ at 0.9 Å, HfO₃ at 2.4 Å, which ranks 0.14 J/m² behind: valence offset +1.83 eV, conduction offset −1.82 eV, dipole −1.95 eV and work of separation 0.86 J/m², with a bare ionisation energy of 7.18 eV for HfO₂ and Rb–O nearest across (its joined cell's furthest atom, of S, moved 1.00 Å)"], "bonding": "shortest distance across 2.57 Å (Rb–O, the film's atom first); contacts within 1.17 times their covalent radii and 0.7 Å of both atoms' shortest: Rb–O 7.3 per nm² at 2.57–3.06 Å, S–Hf 3.7 per nm² at 2.72–2.82 Å", "structure": {"cell_A": [[0.0, 7.24, 0.0], [-15.111, 0.0, 0.0], [0.0, 0.0, 51.84]], "symbols": "O O O Hf Hf O O Hf Hf O O O O O O Hf Hf O O Hf Hf O O O O O O Hf Hf O O Hf Hf O O O O O O Hf Hf O O Hf Hf O O O O O O Hf Hf O O Hf Hf O O O O O O Hf Hf O O Hf Hf O O O O O O Hf Hf O O Hf Hf O O O O O O Hf Hf O O Hf Hf O O O O O O Hf Hf O O Hf Hf O O O O O O Hf Hf O O Hf Hf O O O O O O Hf Hf O O Hf Hf O O O O O O Hf Hf O O Hf Hf O O O O O O Hf Hf O O Hf Hf O O O O O O Hf Hf O O Hf Hf O O O O O O Hf Hf O O Hf Hf O O O Rb Rb S S S S S S Rb Rb Rb Rb S S S S S S Rb Rb Rb Rb S S S S S S Rb Rb Rb Rb S S S S S S Rb Rb Rb Rb S S S S S S Rb Rb Rb Rb S S S S S S Rb Rb Rb Rb S S S S S S Rb Rb Rb Rb S S S S S S Rb Rb", "substrate_atoms": 180, "positions_from_the_learned_potential_A": [[-8.86, 3.31, 6.81], [-6.67, 0.47, 6.84], [-6.25, 3.24, 6.98], [-10.04, 4.9, 7.25], [-10.13, 1.58, 7.28], [-9.23, 6.81, 7.33], [-6.81, 5.32, 8.14], [-7.55, 3.36, 8.56], [-7.53, 7.16, 8.58], [-8.8, 1.67, 8.91], [-9.32, 4.51, 9.01], [-6.26, 1.63, 9.02], [-8.82, 6.79, 10.38], [-6.85, 3.94, 10.43], [-6.3, 6.7, 10.52], [-10.05, 1.24, 10.7], [-10.1, 5.04, 10.84], [-9.37, 3.07, 11.29], [-6.86, 1.58, 11.74], [-7.55, 6.87, 12.24], [-7.55, 3.38, 12.37], [-8.81, 5.2, 12.52], [-9.38, 0.69, 12.59], [-6.29, 5.09, 12.63], [-8.81, 3.04, 14.03], [-6.86, 0.19, 14.07], [-6.29, 2.92, 14.14], [-10.07, 4.74, 14.29], [-10.07, 1.25, 14.41], [-9.38, 6.54, 14.92], [-6.86, 5.05, 15.35], [-7.55, 3.11, 15.86], [-7.55, 6.85, 15.99], [-8.81, 1.43, 16.13], [-9.38, 4.16, 16.21], [-6.29, 1.32, 16.24], [-8.81, 6.51, 17.65], [-6.86, 3.67, 17.68], [-6.29, 6.39, 17.76], [-10.07, 0.98, 17.9], [-10.07, 4.72, 18.03], [-9.37, 2.79, 18.52], [-6.82, 1.29, 19.02], [-7.55, 6.57, 19.47], [-7.53, 3.1, 19.61], [-8.82, 4.92, 19.77], [-9.34, 0.43, 19.84], [-6.29, 4.78, 19.92], [-8.78, 2.76, 21.26], [-6.84, 7.07, 21.33], [-6.32, 2.67, 21.47], [-10.05, 4.46, 21.64], [-10.03, 1.04, 21.67], [-9.4, 6.31, 22.17], [-6.72, 4.81, 22.99], [-7.64, 2.84, 23.15], [-7.63, 6.68, 23.17], [-8.81, 1.17, 23.29], [-9.31, 3.87, 23.41], [-6.35, 0.98, 23.56], [-3.82, 3.31, 6.81], [-1.64, 0.47, 6.84], [-1.22, 3.24, 6.98], [-5.0, 4.9, 7.25], [-5.1, 1.58, 7.28], [-4.19, 6.81, 7.33], [-1.77, 5.32, 8.14], [-2.51, 3.36, 8.56], [-2.5, 7.16, 8.58], [-3.76, 1.67, 8.91], [-4.29, 4.51, 9.01], [-1.22, 1.63, 9.02], [-3.78, 6.79, 10.38], [-1.81, 3.94, 10.43], [-1.26, 6.7, 10.52], [-5.02, 1.24, 10.7], [-5.06, 5.04, 10.84], [-4.33, 3.07, 11.29], [-1.82, 1.58, 11.74], [-2.52, 6.87, 12.24], [-2.52, 3.38, 12.37], [-3.78, 5.2, 12.52], [-4.34, 0.69, 12.59], [-1.26, 5.09, 12.63], [-3.78, 3.04, 14.03], [-1.82, 0.19, 14.07], [-1.26, 2.92, 14.14], [-5.03, 4.74, 14.29], [-5.03, 1.25, 14.41], [-4.34, 6.54, 14.92], [-1.82, 5.05, 15.35], [-2.52, 3.11, 15.86], [-2.52, 6.85, 15.99], [-3.78, 1.43, 16.13], [-4.34, 4.16, 16.21], [-1.26, 1.32, 16.24], [-3.78, 6.51, 17.65], [-1.82, 3.67, 17.68], [-1.26, 6.39, 17.76], [-5.03, 0.98, 17.9], [-5.03, 4.72, 18.03], [-4.34, 2.78, 18.52], [-1.82, 1.28, 18.98], [-2.54, 6.56, 19.45], [-2.53, 3.1, 19.6], [-3.78, 4.9, 19.75], [-4.34, 0.4, 19.87], [-1.26, 4.79, 19.87], [-3.76, 2.75, 21.27], [-1.75, 7.06, 21.27], [-1.25, 2.66, 21.35], [-5.02, 4.41, 21.71], [-5.07, 0.96, 21.73], [-4.3, 6.23, 22.23], [-1.72, 4.77, 22.78], [-2.51, 2.8, 23.07], [-2.47, 6.67, 23.11], [-3.71, 1.1, 23.25], [-4.22, 3.78, 23.51], [-1.27, 1.06, 23.43], [-13.9, 3.31, 6.81], [-11.71, 0.47, 6.84], [-11.29, 3.24, 6.98], [-15.08, 4.9, 7.25], [-0.06, 1.58, 7.28], [-14.26, 6.81, 7.33], [-11.85, 5.32, 8.14], [-12.58, 3.36, 8.56], [-12.57, 7.16, 8.58], [-13.84, 1.67, 8.91], [-14.36, 4.51, 9.01], [-11.3, 1.63, 9.02], [-13.85, 6.79, 10.38], [-11.89, 3.94, 10.43], [-11.33, 6.7, 10.52], [-15.09, 1.24, 10.7], [-0.02, 5.04, 10.84], [-14.41, 3.07, 11.29], [-11.9, 1.58, 11.74], [-12.59, 6.87, 12.24], [-12.59, 3.38, 12.37], [-13.85, 5.2, 12.52], [-14.42, 0.69, 12.59], [-11.33, 5.09, 12.63], [-13.85, 3.04, 14.03], [-11.9, 0.19, 14.07], [-11.33, 2.92, 14.14], [-15.11, 4.74, 14.29], [-15.11, 1.25, 14.41], [-14.42, 6.54, 14.92], [-11.9, 5.05, 15.35], [-12.59, 3.11, 15.86], [-12.59, 6.85, 15.99], [-13.85, 1.43, 16.13], [-14.42, 4.16, 16.21], [-11.33, 1.32, 16.24], [-13.85, 6.51, 17.65], [-11.9, 3.67, 17.68], [-11.33, 6.39, 17.76], [-15.11, 0.98, 17.9], [-15.11, 4.72, 18.03], [-14.4, 2.78, 18.5], [-11.89, 1.28, 18.96], [-12.62, 6.56, 19.4], [-12.57, 3.11, 19.55], [-13.86, 4.9, 19.74], [-14.4, 0.4, 19.83], [-11.35, 4.82, 19.88], [-13.84, 2.72, 21.2], [-11.82, 7.13, 21.2], [-11.33, 2.7, 21.31], [-0.02, 4.44, 21.61], [-0.03, 0.97, 21.68], [-14.36, 6.25, 22.13], [-11.8, 4.78, 22.95], [-12.69, 2.78, 22.89], [-12.55, 6.7, 22.92], [-13.81, 1.1, 23.25], [-14.27, 3.85, 23.4], [-11.4, 1.09, 23.43], [-7.21, 1.2, 45.03], [-9.54, 4.83, 44.88], [-12.31, 3.17, 44.35], [-12.29, 6.52, 44.34], [-13.47, 4.84, 43.94], [-9.7, 1.21, 42.88], [-8.53, 2.89, 42.44], [-8.52, 6.78, 42.43], [-13.13, 1.22, 41.78], [-11.19, 4.84, 41.54], [-7.36, 4.81, 39.9], [-9.39, 1.22, 39.62], [-12.33, 6.79, 39.02], [-12.27, 2.89, 39.0], [-13.47, 1.23, 38.57], [-9.7, 4.85, 37.55], [-8.5, 6.5, 37.13], [-8.55, 3.17, 37.1], [-13.17, 4.83, 36.51], [-11.13, 1.19, 36.22], [-7.36, 1.19, 34.6], [-9.39, 4.84, 34.32], [-12.33, 3.17, 33.72], [-12.27, 6.51, 33.7], [-13.47, 4.85, 33.27], [-9.7, 1.23, 32.25], [-8.5, 2.88, 31.83], [-8.55, 6.79, 31.8], [-13.17, 1.21, 31.21], [-11.13, 4.81, 30.92], [-7.36, 4.88, 29.17], [-9.33, 1.22, 29.0], [-12.24, 6.75, 28.32], [-12.34, 2.93, 28.35], [-13.39, 1.19, 27.84], [-8.98, 4.61, 26.34], [-8.15, 6.46, 25.87], [-7.61, 3.11, 25.93], [-14.04, 4.84, 25.87], [-10.43, 1.59, 25.76], [-14.77, 1.2, 45.03], [-1.99, 4.83, 44.88], [-4.75, 3.17, 44.35], [-4.74, 6.52, 44.34], [-5.92, 4.84, 43.94], [-2.14, 1.21, 42.88], [-0.97, 2.89, 42.44], [-0.97, 6.78, 42.43], [-5.57, 1.22, 41.78], [-3.63, 4.84, 41.54], [-14.91, 4.81, 39.9], [-1.83, 1.22, 39.62], [-4.77, 6.79, 39.02], [-4.72, 2.89, 39.0], [-5.92, 1.23, 38.57], [-2.14, 4.85, 37.55], [-0.94, 6.5, 37.13], [-1.0, 3.17, 37.1], [-5.61, 4.83, 36.51], [-3.58, 1.19, 36.22], [-14.91, 1.19, 34.6], [-1.83, 4.84, 34.32], [-4.77, 3.17, 33.72], [-4.72, 6.51, 33.7], [-5.92, 4.85, 33.27], [-2.14, 1.23, 32.25], [-0.94, 2.88, 31.83], [-1.0, 6.79, 31.8], [-5.61, 1.21, 31.21], [-3.58, 4.81, 30.92], [-14.86, 4.88, 29.46], [-1.87, 1.23, 28.65], [-4.77, 6.78, 28.53], [-4.87, 2.88, 28.59], [-6.01, 1.18, 28.25], [-2.25, 4.65, 26.73], [-1.82, 6.45, 25.73], [-1.6, 2.99, 25.67], [-5.15, 5.25, 25.55], [-4.66, 1.67, 25.61]], "relaxed_positions_A": [[-8.86, 3.31, 6.81], [-6.67, 0.47, 6.84], [-6.25, 3.24, 6.98], [-10.04, 4.9, 7.25], [-10.13, 1.58, 7.28], [-9.23, 6.81, 7.33], [-6.81, 5.32, 8.14], [-7.55, 3.36, 8.56], [-7.53, 7.16, 8.58], [-8.8, 1.67, 8.91], [-9.32, 4.51, 9.01], [-6.26, 1.63, 9.02], [-8.82, 6.79, 10.38], [-6.85, 3.94, 10.43], [-6.3, 6.7, 10.52], [-10.05, 1.24, 10.7], [-10.1, 5.04, 10.84], [-9.37, 3.07, 11.29], [-6.86, 1.58, 11.74], [-7.55, 6.87, 12.24], [-7.55, 3.38, 12.37], [-8.81, 5.2, 12.52], [-9.38, 0.69, 12.59], [-6.29, 5.09, 12.63], [-8.81, 3.04, 14.03], [-6.86, 0.19, 14.07], [-6.29, 2.92, 14.14], [-10.07, 4.74, 14.29], [-10.07, 1.25, 14.41], [-9.38, 6.54, 14.92], [-6.86, 5.05, 15.35], [-7.55, 3.11, 15.86], [-7.55, 6.85, 15.99], [-8.81, 1.43, 16.13], [-9.38, 4.16, 16.21], [-6.29, 1.32, 16.24], [-8.81, 6.51, 17.65], [-6.86, 3.67, 17.68], [-6.29, 6.39, 17.76], [-10.07, 0.98, 17.9], [-10.07, 4.72, 18.03], [-9.38, 2.78, 18.53], [-6.84, 1.29, 19.0], [-7.55, 6.57, 19.47], [-7.53, 3.1, 19.61], [-8.82, 4.91, 19.76], [-9.35, 0.41, 19.84], [-6.29, 4.78, 19.92], [-8.79, 2.76, 21.25], [-6.85, 7.07, 21.32], [-6.31, 2.66, 21.46], [-10.05, 4.45, 21.63], [-10.03, 1.03, 21.67], [-9.4, 6.3, 22.17], [-6.73, 4.8, 22.97], [-7.64, 2.84, 23.14], [-7.64, 6.68, 23.17], [-8.81, 1.17, 23.28], [-9.31, 3.86, 23.4], [-6.35, 0.97, 23.56], [-3.82, 3.31, 6.81], [-1.64, 0.47, 6.84], [-1.22, 3.24, 6.98], [-5.0, 4.9, 7.25], [-5.1, 1.58, 7.28], [-4.19, 6.81, 7.33], [-1.77, 5.32, 8.14], [-2.51, 3.36, 8.56], [-2.5, 7.16, 8.58], [-3.76, 1.67, 8.91], [-4.29, 4.51, 9.01], [-1.22, 1.63, 9.02], [-3.78, 6.79, 10.38], [-1.81, 3.94, 10.43], [-1.26, 6.7, 10.52], [-5.02, 1.24, 10.7], [-5.06, 5.04, 10.84], [-4.33, 3.07, 11.29], [-1.82, 1.58, 11.74], [-2.52, 6.87, 12.24], [-2.52, 3.38, 12.37], [-3.78, 5.2, 12.52], [-4.34, 0.69, 12.59], [-1.26, 5.09, 12.63], [-3.78, 3.04, 14.03], [-1.82, 0.19, 14.07], [-1.26, 2.92, 14.14], [-5.03, 4.74, 14.29], [-5.03, 1.25, 14.41], [-4.34, 6.54, 14.92], [-1.82, 5.05, 15.35], [-2.52, 3.11, 15.86], [-2.52, 6.85, 15.99], [-3.78, 1.43, 16.13], [-4.34, 4.16, 16.21], [-1.26, 1.32, 16.24], [-3.78, 6.51, 17.65], [-1.82, 3.67, 17.68], [-1.26, 6.39, 17.76], [-5.03, 0.98, 17.9], [-5.03, 4.72, 18.03], [-4.35, 2.77, 18.52], [-1.83, 1.28, 18.97], [-2.54, 6.56, 19.45], [-2.52, 3.09, 19.6], [-3.78, 4.9, 19.75], [-4.35, 0.39, 19.87], [-1.26, 4.79, 19.87], [-3.76, 2.75, 21.27], [-1.76, 7.05, 21.27], [-1.25, 2.65, 21.35], [-5.02, 4.41, 21.7], [-5.07, 0.96, 21.73], [-4.31, 6.23, 22.24], [-1.72, 4.76, 22.78], [-2.51, 2.8, 23.07], [-2.47, 6.67, 23.1], [-3.71, 1.1, 23.24], [-4.21, 3.78, 23.51], [-1.27, 1.04, 23.43], [-13.9, 3.31, 6.81], [-11.71, 0.47, 6.84], [-11.29, 3.24, 6.98], [-15.08, 4.9, 7.25], [-0.06, 1.58, 7.28], [-14.26, 6.81, 7.33], [-11.85, 5.32, 8.14], [-12.58, 3.36, 8.56], [-12.57, 7.16, 8.58], [-13.84, 1.67, 8.91], [-14.36, 4.51, 9.01], [-11.3, 1.63, 9.02], [-13.85, 6.79, 10.38], [-11.89, 3.94, 10.43], [-11.33, 6.7, 10.52], [-15.09, 1.24, 10.7], [-0.02, 5.04, 10.84], [-14.41, 3.07, 11.29], [-11.9, 1.58, 11.74], [-12.59, 6.87, 12.24], [-12.59, 3.38, 12.37], [-13.85, 5.2, 12.52], [-14.42, 0.69, 12.59], [-11.33, 5.09, 12.63], [-13.85, 3.04, 14.03], [-11.9, 0.19, 14.07], [-11.33, 2.92, 14.14], [-15.11, 4.74, 14.29], [-15.11, 1.25, 14.41], [-14.42, 6.54, 14.92], [-11.9, 5.05, 15.35], [-12.59, 3.11, 15.86], [-12.59, 6.85, 15.99], [-13.85, 1.43, 16.13], [-14.42, 4.16, 16.21], [-11.33, 1.32, 16.24], [-13.85, 6.51, 17.65], [-11.9, 3.67, 17.68], [-11.33, 6.39, 17.76], [-15.11, 0.98, 17.9], [-15.11, 4.72, 18.03], [-14.41, 2.78, 18.51], [-11.9, 1.28, 18.95], [-12.62, 6.56, 19.4], [-12.57, 3.1, 19.55], [-13.86, 4.9, 19.74], [-14.41, 0.4, 19.83], [-11.35, 4.82, 19.88], [-13.85, 2.73, 21.2], [-11.83, 7.13, 21.2], [-11.33, 2.68, 21.31], [-0.01, 4.44, 21.6], [-0.03, 0.97, 21.68], [-14.36, 6.25, 22.13], [-11.81, 4.78, 22.91], [-12.7, 2.77, 22.89], [-12.55, 6.69, 22.92], [-13.81, 1.1, 23.23], [-14.27, 3.85, 23.4], [-11.4, 1.07, 23.43], [-7.22, 1.17, 45.03], [-9.55, 4.81, 44.88], [-12.32, 3.14, 44.34], [-12.3, 6.49, 44.33], [-13.48, 4.81, 43.93], [-9.71, 1.18, 42.87], [-8.54, 2.86, 42.44], [-8.54, 6.75, 42.43], [-13.14, 1.19, 41.78], [-11.2, 4.81, 41.54], [-7.37, 4.78, 39.89], [-9.4, 1.19, 39.61], [-12.34, 6.76, 39.01], [-12.29, 2.86, 39.0], [-13.49, 1.2, 38.57], [-9.71, 4.82, 37.55], [-8.51, 6.48, 37.12], [-8.56, 3.14, 37.1], [-13.18, 4.81, 36.5], [-11.15, 1.16, 36.22], [-7.37, 1.16, 34.59], [-9.4, 4.81, 34.31], [-12.34, 3.14, 33.71], [-12.29, 6.48, 33.69], [-13.49, 4.82, 33.27], [-9.71, 1.2, 32.25], [-8.51, 2.86, 31.82], [-8.56, 6.76, 31.8], [-13.18, 1.18, 31.2], [-11.15, 4.78, 30.92], [-7.36, 4.85, 29.14], [-9.3, 1.19, 28.97], [-12.25, 6.73, 28.33], [-12.34, 2.92, 28.36], [-13.38, 1.18, 27.84], [-8.98, 4.63, 26.33], [-8.13, 6.48, 25.89], [-7.6, 3.13, 25.94], [-14.12, 4.86, 25.85], [-10.42, 1.64, 25.73], [-14.78, 1.17, 45.03], [-2.0, 4.81, 44.88], [-4.76, 3.14, 44.34], [-4.75, 6.49, 44.33], [-5.93, 4.81, 43.93], [-2.15, 1.18, 42.87], [-0.98, 2.86, 42.44], [-0.98, 6.75, 42.43], [-5.58, 1.19, 41.78], [-3.64, 4.81, 41.54], [-14.92, 4.78, 39.89], [-1.84, 1.19, 39.61], [-4.78, 6.76, 39.01], [-4.73, 2.86, 39.0], [-5.93, 1.2, 38.57], [-2.15, 4.82, 37.55], [-0.95, 6.48, 37.12], [-1.01, 3.14, 37.1], [-5.62, 4.81, 36.5], [-3.59, 1.16, 36.22], [-14.92, 1.16, 34.59], [-1.84, 4.81, 34.31], [-4.78, 3.14, 33.71], [-4.73, 6.48, 33.69], [-5.93, 4.82, 33.27], [-2.15, 1.2, 32.25], [-0.95, 2.86, 31.82], [-1.01, 6.76, 31.8], [-5.62, 1.18, 31.2], [-3.59, 4.78, 30.92], [-14.89, 4.84, 29.44], [-1.89, 1.2, 28.63], [-4.78, 6.73, 28.55], [-4.86, 2.86, 28.61], [-5.99, 1.15, 28.23], [-2.29, 4.63, 26.74], [-1.85, 6.44, 25.74], [-1.59, 2.96, 25.69], [-5.14, 5.3, 25.53], [-4.66, 1.72, 25.6]], "largest_force_eV_per_A": 0.039}, "notes_on_the_results": {"warnings": ["The joined cell has rearranged, moving an atom of Rb in Rb₂S₃ by 1.2 Å, and another search could end elsewhere."]}, "run_times": ["structure search with the learned potential PET-MAD and D3 (260 atoms): 1,389 s on 16 vCPUs (AMD EPYC).", "r²SCAN+rVV10 potentials and edges of a bulk crystal in our DFT code, 2 runs (10 to 12 atoms): 9 to 10 s each on 16 vCPUs (AMD EPYC, Intel Xeon).", "HSE06 band edges of a bulk crystal in our DFT code, 2 runs (10 to 12 atoms): 11 to 13 s each on 16 vCPUs (AMD EPYC).", "r²SCAN+rVV10 relaxation of a slab in our DFT code, 7 runs (80 to 260 atoms): 86 to 1,200 s each on 16 vCPUs (Intel Xeon).", "r²SCAN+rVV10 single point of a slab in our DFT code, 3 runs (260 atoms): 272 to 395 s each on 60 vCPUs (AMD EPYC, Intel Xeon).", "r²SCAN+rVV10 single point of a slab in our DFT code, 4 runs (80 to 180 atoms): 53 to 337 s each on 16 vCPUs (Intel Xeon)."]}